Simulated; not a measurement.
{"material": "amorphous Si₆₀Al₄₀ oxide", "family": "silicate, aluminate and oxynitride glasses", "design": {"Al": 40, "Mg": 0, "Sr": 0, "La": 0, "Y": 0, "Sc": 0, "Ta": 0, "Ti": 0, "nitrogen": 0}, "nominal_atomic_percent": {"Si": 21.43, "Al": 14.29, "O": 64.29}, "method": "One small cell of this glass, which a learned potential quenched from the melt. r²SCAN in the DFT code relaxed the atoms without spin, in a cell whose volume the potential had set, and HSE06 was run on the result. A gap lies between a cell's highest filled and lowest empty levels at Γ, so tail and defect states count. The formation energy is from the elements' crystals and O₂ and N₂ molecules, with no correction. The quench is many orders of magnitude faster than any real melt's, and the glass has no hydrogen or pores, so a deposited film may be denser or lighter. This composition may crystallise or unmix when it is really melted.", "check_against_measurements": "None of these values has been checked against measurements.", "atoms_in_the_cell": {"Al": 12, "O": 52, "Si": 17}, "shows_crystalline_order": false, "formation_energy_ev_per_atom": -2.975, "r2scan_gap_ev": 4.669, "hse06_gap_ev": 5.773, "relaxation": {"converged": true, "steps": 6, "energy_change_ev": -0.088, "largest_force_left_ev_per_angstrom": 0.042}, "structure_from_the_learned_potential": {"cubic_cell_side_angstrom": 10.427, "positions_angstrom": {"Al": [[3.084, 8.113, 3.324], [7.331, 8.327, 1.208], [5.174, 4.922, 0.292], [8.563, 3.222, 3.055], [8.567, 6.639, 3.032], [0.884, 4.135, 9.844], [2.456, 8.496, 6.602], [6.102, 1.562, 3.058], [9.026, 2.962, 5.887], [3.22, 5.66, 8.176], [0.594, 7.337, 5.157], [6.963, 2.664, 0.176]], "O": [[3.269, 1.597, 1.412], [0.917, 2.459, 9.389], [6.677, 3.322, 3.364], [7.064, 4.547, 0.37], [6.9, 6.077, 3.938], [6.646, 8.23, 5.617], [7.175, 1.93, 9.073], [8.826, 4.834, 2.334], [7.912, 1.862, 6.528], [8.537, 8.827, 7.365], [2.17, 1.749, 3.795], [0.68, 5.899, 6.051], [1.962, 4.752, 0.644], [7.411, 0.696, 3.772], [3.957, 4.343, 7.421], [10.315, 0.432, 7.817], [5.892, 1.607, 1.249], [1.558, 4.859, 8.292], [9.819, 7.234, 3.968], [2.466, 6.811, 2.354], [9.494, 10.202, 5.324], [9.914, 3.75, 7.107], [4.355, 5.085, 1.774], [3.057, 7.153, 7.437], [2.225, 8.033, 4.878], [7.352, 8.158, 2.988], [4.967, 3.246, 10.223], [3.971, 8.719, 9.548], [4.027, 3.226, 4.978], [4.774, 7.848, 3.739], [4.635, 0.914, 3.555], [6.015, 4.505, 5.858], [6.422, 10.321, 7.412], [0.596, 8.579, 6.598], [8.446, 6.857, 1.141], [8.385, 2.182, 1.44], [6.148, 7.831, 8.173], [3.188, 9.919, 7.303], [1.6, 3.482, 5.755], [7.8, 9.93, 0.86], [9.69, 4.766, 10.183], [2.272, 4.339, 3.283], [2.758, 9.719, 2.726], [9.658, 0.15, 2.621], [1.855, 10.366, 9.481], [5.398, 2.21, 7.041], [6.008, 7.643, 0.375], [9.98, 0.538, 0.011], [4.304, 0.85, 9.497], [4.532, 6.066, 9.466], [8.413, 4.237, 4.797], [9.466, 2.165, 4.23]], "Si": [[6.76, 1.493, 7.571], [4.791, 3.528, 6.378], [8.947, 0.558, 1.208], [4.463, 1.79, 0.364], [3.181, 0.816, 2.89], [6.917, 8.821, 7.128], [9.825, 9.67, 6.832], [2.736, 5.267, 1.989], [2.496, 3.218, 4.425], [3.338, 10.083, 8.905], [6.854, 4.534, 4.524], [8.557, 5.248, 0.735], [6.272, 7.689, 4.151], [5.153, 7.647, 9.452], [0.847, 4.517, 6.787], [8.984, 0.572, 4.039], [0.573, 0.911, 9.256]]}}, "structure_relaxed_by_dft": {"cubic_cell_side_angstrom": 10.427, "positions_angstrom": {"Al": [[3.047, 8.115, 3.297], [7.326, 8.303, 1.196], [5.187, 4.951, 0.288], [8.566, 3.222, 3.059], [8.559, 6.631, 3.052], [0.911, 4.131, 9.832], [2.466, 8.526, 6.601], [6.096, 1.542, 3.063], [9.034, 2.983, 5.894], [3.213, 5.688, 8.153], [0.601, 7.335, 5.152], [6.956, 2.655, 0.169]], "O": [[3.26, 1.636, 1.426], [0.932, 2.448, 9.385], [6.696, 3.306, 3.392], [7.082, 4.547, 0.37], [6.88, 6.069, 3.949], [6.617, 8.252, 5.597], [7.2, 1.918, 9.07], [8.863, 4.822, 2.333], [7.876, 1.908, 6.5], [8.519, 8.825, 7.347], [2.169, 1.73, 3.805], [0.75, 5.879, 6.008], [1.993, 4.721, 0.644], [7.409, 0.66, 3.759], [3.936, 4.365, 7.392], [10.297, 0.41, 7.847], [5.883, 1.607, 1.243], [1.564, 4.871, 8.284], [9.794, 7.25, 3.992], [2.425, 6.787, 2.364], [9.491, 10.214, 5.343], [9.922, 3.764, 7.115], [4.367, 5.107, 1.771], [3.087, 7.197, 7.448], [2.222, 8.061, 4.875], [7.333, 8.143, 2.979], [4.981, 3.267, 10.218], [4.002, 8.766, 9.577], [4.034, 3.198, 4.982], [4.75, 7.843, 3.705], [4.631, 0.884, 3.553], [6.015, 4.476, 5.868], [6.422, 10.336, 7.396], [0.59, 8.568, 6.609], [8.453, 6.841, 1.157], [8.381, 2.167, 1.45], [6.133, 7.849, 8.148], [3.191, 9.942, 7.316], [1.603, 3.455, 5.755], [7.803, 9.911, 0.87], [9.704, 4.75, 10.188], [2.311, 4.317, 3.284], [2.741, 9.72, 2.681], [9.677, 0.146, 2.641], [1.851, 10.35, 9.507], [5.374, 2.224, 7.098], [6.02, 7.591, 0.347], [9.982, 0.54, 0.033], [4.271, 0.888, 9.497], [4.522, 6.077, 9.446], [8.432, 4.269, 4.796], [9.456, 2.17, 4.239]], "Si": [[6.747, 1.504, 7.568], [4.775, 3.52, 6.383], [8.958, 0.537, 1.23], [4.445, 1.821, 0.366], [3.169, 0.81, 2.884], [6.905, 8.833, 7.107], [9.826, 9.656, 6.845], [2.748, 5.256, 1.995], [2.503, 3.197, 4.43], [3.334, 10.1, 8.91], [6.857, 4.527, 4.545], [8.581, 5.24, 0.738], [6.24, 7.696, 4.131], [5.141, 7.654, 9.424], [0.867, 4.512, 6.775], [8.985, 0.571, 4.049], [0.578, 0.898, 9.268]]}}, "run_times": ["a learned potential's quench at 7 K/ps in LAMMPS, 4 melts to a run, 4 runs (398 to 403 atoms): 3,095 to 5,134 s each on 4 vCPUs (AMD EPYC).", "a learned potential's quench of 6 small cells in LAMMPS (81 atoms): 292 s on 4 vCPUs (AMD EPYC).", "r²SCAN relaxation, 6 runs (81 to 84 atoms): 27 to 117 s each on 16 vCPUs (Intel Xeon).", "r²SCAN single point, 6 runs (81 to 84 atoms): 7 to 15 s each on 16 vCPUs (AMD EPYC, Intel Xeon).", "HSE06 single point, 6 runs (81 to 84 atoms): 15 to 70 s each on 16 vCPUs (AMD EPYC, Intel Xeon)."]}